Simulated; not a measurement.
{"series": "Pairs of an interstitial Co with a defect on a site of Si in silicon, at the charge 0", "what_changes": "the partner", "about": "These values are gathered from the members' own records, and the series may have further members that aren't given here. A pair of members is compared in the methods that have both. The methods disagree on it if two put it in opposite orders, each by more than any stated margin, and it's otherwise too close to tell if one is within that margin. Signs are counted likewise. A percentage is null where the mean size is within the margin. Agreement between methods doesn't show that they're right.", "quantities": [{"quantity": "the relaxation volume, in Å³", "methods_and_checks": ["Plane-wave PAW DFT, from supercells' stresses, with each method on its own lattice. Against measurements, and as a share of their mean size, HSE06 missed the volumes of 12 dopants in Si, Ge, GaAs and diamond by 20% on average, the pressure shifts of 16 levels in Si, Ge, GaAs and InP by 19%, and the traceless dipoles of 6 defects in Si and diamond by 26%, with every clear sign right. Most of those levels' shifts are largely the band's own. No other host was checked, and so no oxide or nitride."], "members": [{"member": "Al on a site of Si", "HSE06": 8.2, "DD-r²SCAN": 7.3, "r²SCAN": 6.4}, {"member": "B on a site of Si", "HSE06": -12.9, "DD-r²SCAN": -13.5, "r²SCAN": -14.4}, {"member": "C on a site of Si", "HSE06": -23.9, "DD-r²SCAN": -23.9, "r²SCAN": -24.4}, {"member": "Ga on a site of Si", "HSE06": 6.8, "DD-r²SCAN": 5.5, "r²SCAN": 4.6}, {"member": "In on a site of Si", "HSE06": 14.7, "DD-r²SCAN": 13.7, "r²SCAN": 12.9}, {"member": "Zn on a site of Si", "HSE06": 5.7, "DD-r²SCAN": 3.9, "r²SCAN": 2.5}], "agreement": {"margin": 0.7, "all methods": {"on_each_member's_sign": {"agree": 6, "disagree": 0}, "on_each_pair's_order": {"agree": 15, "disagree": 0}}, "DD-r²SCAN against HSE06": {"on_each_member's_sign": {"agree": 6, "disagree": 0}, "on_each_pair's_order": {"agree": 15, "disagree": 0}, "mean_difference": -0.933, "mean_absolute_difference_as_percent_of_the_mean_size": 7.8, "mean_absolute_difference_in_changes_between_members_as_percent_of_their_mean_size": 4.4}, "r²SCAN against HSE06": {"on_each_member's_sign": {"agree": 6, "disagree": 0}, "on_each_pair's_order": {"agree": 15, "disagree": 0}, "mean_difference": -1.83, "mean_absolute_difference_as_percent_of_the_mean_size": 15.2, "mean_absolute_difference_in_changes_between_members_as_percent_of_their_mean_size": 6.1}}}]}